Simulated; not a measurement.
{"formula": "Y2GeMoO8", "space_group": "I-4", "property": "Bader charges", "method": {"name": "r²SCAN, with Bader's analysis of the density", "program": "our DFT code", "known_error": "In our tests on over 100 crystals, our DFT code's and VASP's mean charges of an element differed by 0.01 e in the median, and by about 0.3 e at most, in perchlorates, where our DFT code's match a calculation with all the electrons."}, "notes": ["Sites are numbered by element in the order of the structure's list, and are given only where an element's atoms differ by 0.05 e or more.", "A Bader charge is not an oxidation state: in a salt it's usually smaller, and in an alloy it also counts how the atoms share the space.", "Our own script averages the atoms' charges, and gives any maximum of the density on a bond between two like atoms of a non-metal or metalloid to those atoms.", "The remaining notes are on the crystal's structure and ground state.", "The gap in r²SCAN is typically 20 to 30% too narrow, by our tests."], "values": {"mean_charges_e": {"Y": 2.31, "Ge": 2.46, "Mo": 2.82, "O": -1.24}, "charges_of_unlike_sites_e": {"O1": -1.12, "O2": -1.36}, "mean_basin_volumes_Å3": {"Y": 11.8, "Ge": 7.2, "Mo": 9.3, "O": 12.9}}, "structure": {"cell": {"a": 5.093, "c": 11.037}, "sites": [["Y", "2a", 0, 0, 0], ["Y", "2c", 0, 0.5, 0.25], ["Ge", "2b", 0, 0, 0.5], ["Mo", "2d", 0, 0.5, 0.75], ["O", "8g", 0.1559, 0.2418, 0.8318], ["O", "8g", 0.1671, 0.7575, 0.4134]], "relaxed_in": "r²SCAN", "starting_structure": "a guess, made by putting other elements into another crystal's structure, and relaxing or resizing it with learned potentials"}, "ground_state": {"method": "r²SCAN", "program": "our DFT code", "energy_above_hull_meV_per_atom": 0, "magnetic_order": "none"}, "run_times": {"this_property": ["Our DFT code, r²SCAN single point with Bader charges (12 atoms, 256 k-points): 16 s on 4 vCPUs (AMD EPYC)."]}}